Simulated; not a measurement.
{"formula": "Cu3VSeS3", "space_group": "R3m", "property": "phonon spectrum", "method": {"name": "harmonic phonons by finite displacements in r²SCAN", "program": "The DFT code for the forces and phonopy 4.13 for the interpolation, with our own scripts for the force constants and sums", "known_error": "In our tests of r²SCAN on insulators without moments, the highest optical frequency at Γ, without any longitudinal shift, was typically 1.3% from the measured one (91 crystals) and the entropy at 298 K 1.2% (62), with nine in ten within about 6 and 4%, but one soft polar mode was 30% too low."}, "notes": ["The force constants are from frozen waves at 4 distinct wavevectors, on a superlattice that is at least 10 Å across.", "The LO–TO splitting is from Born charges and ε∞ found by perturbation theory with r²SCAN.", "The optical frequencies at Γ are without the shift of the longitudinal modes.", "The sums over the modes are given whether or not the crystal survives to each temperature, and leave out anharmonicity and thermal expansion.", "An instability between the calculated wavevectors could be missed, as could a weak one to a uniform strain.", "The Debye temperature is that of a Debye spectrum with the same mean frequency, and can lie far from the usual one, which rests on the sound waves.", "The dispersion's lines are in the reciprocal axes of the conventional cell, and run from Γ up to the wave that doubles the primitive cell. A point with * is interpolated, which is least sure for the lowest branches, and can make a real mode imaginary. At ζ = 0 the longitudinal modes have their shift for that direction.", "Wavevectors q are in the reciprocal axes of the conventional cell.", "The remaining notes are on the crystal's structure and ground state.", "r²SCAN puts Cu's and Ag's filled d levels too high, so such a compound's gap is typically 0.6 to 1.1 eV too narrow, and can close."], "values": {"has_imaginary_modes": false, "highest_frequency_cm-1": 457, "optical_frequencies_at_gamma_cm-1": [87, 87, 92, 151, 160, 160, 176, 191, 191, 204, 204, 272, 286, 286, 288, 307, 307, 338, 421, 446, 446], "highest_longitudinal_frequency_at_gamma_cm-1": 454, "frequencies_at_zone_boundary_cm-1": {"q = (0, 1/2, 1)": [46, 76, 83, 85, 99, 104, 140, 153, 171, 174, 189, 194, 202, 207, 269, 286, 289, 296, 299, 301, 340, 424, 450, 451], "q = (1/2, 0, 1/2)": [46, 48, 79, 86, 94, 95, 150, 157, 159, 175, 191, 192, 202, 204, 270, 284, 291, 291, 301, 303, 339, 422, 446, 449], "q = (0, 0, 3/2)": [51, 51, 54, 103, 114, 114, 138, 138, 176, 188, 188, 190, 207, 207, 268, 286, 286, 300, 300, 303, 342, 427, 457, 457]}, "dispersion_cm-1": {"(ζ, 0, 0)": {"ζ = 0": [0, 0, 0, 87, 87, 92, 151, 160, 160, 175, 191, 191, 204, 205, 272, 285, 286, 288, 307, 307, 338, 421, 446, 454], "ζ = 3/8*": [43, 47, 71, 83, 87, 95, 148, 157, 163, 175, 191, 192, 204, 205, 270, 284, 288, 293, 303, 304, 339, 422, 447, 451], "ζ = 3/4*": [62, 62, 71, 89, 97, 104, 144, 151, 168, 179, 189, 192, 204, 206, 269, 285, 289, 297, 300, 300, 340, 424, 451, 451], "ζ = 9/8*": [56, 63, 71, 93, 100, 103, 144, 149, 169, 183, 188, 190, 204, 206, 270, 286, 287, 297, 300, 300, 340, 424, 452, 452], "ζ = 3/2": [46, 76, 83, 85, 99, 104, 140, 153, 171, 174, 189, 194, 202, 207, 269, 286, 289, 296, 299, 301, 340, 424, 450, 451]}, "(ζ, ζ, 0)": {"ζ = 0": [0, 0, 0, 87, 87, 92, 151, 160, 160, 175, 191, 191, 204, 205, 272, 285, 286, 288, 307, 307, 338, 421, 446, 454], "ζ = 1/6*": [33, 40, 57, 84, 87, 94, 149, 158, 161, 175, 191, 192, 204, 205, 270, 284, 287, 292, 305, 305, 339, 422, 447, 452], "ζ = 1/4*": [48, 54, 77, 81, 88, 95, 147, 156, 163, 175, 191, 193, 204, 206, 269, 284, 289, 294, 302, 303, 340, 422, 448, 451], "ζ = 1/3*": [56, 61, 79, 90, 90, 98, 144, 154, 166, 174, 190, 193, 203, 206, 269, 284, 289, 296, 300, 302, 340, 423, 449, 451], "ζ = 1/2": [46, 76, 83, 85, 99, 104, 140, 153, 171, 174, 189, 194, 202, 207, 269, 286, 289, 296, 299, 301, 340, 424, 450, 451]}, "(0, 0, ζ)": {"ζ = 0": [0, 0, 0, 87, 87, 92, 151, 160, 160, 177, 191, 191, 204, 204, 272, 285, 285, 289, 307, 307, 338, 425, 446, 446], "ζ = 3/8*": [33, 33, 51, 89, 89, 89, 153, 158, 158, 179, 191, 191, 203, 203, 272, 286, 286, 289, 304, 304, 337, 424, 446, 446], "ζ = 3/4*": [56, 56, 79, 85, 93, 93, 152, 152, 162, 183, 189, 189, 203, 203, 271, 287, 287, 293, 301, 301, 338, 423, 448, 448], "ζ = 9/8*": [57, 57, 63, 99, 105, 105, 143, 143, 172, 187, 188, 188, 206, 206, 269, 286, 286, 300, 300, 300, 341, 426, 454, 454], "ζ = 3/2": [51, 51, 54, 103, 114, 114, 138, 138, 176, 188, 188, 190, 207, 207, 268, 286, 286, 300, 300, 303, 342, 427, 457, 457]}}, "density_of_states": {"bin_width_cm-1": 25, "percent_of_modes": [0, 2, 8, 12, 3, 4, 9, 11, 8, 0, 4, 14, 7, 4, 0, 0, 4, 5, 4]}, "mean_frequency_cm-1": 221, "mean_frequency_by_element_cm-1": {"Cu": 143, "V": 316, "Se": 165, "S": 285}, "debye_temperature_of_the_mean_frequency_K": 423, "widest_gap_cm-1": 79, "branch_groups": [{"branches": 6, "range_cm-1": [0, 114], "kinetic_energy_percent": {"Cu": 64, "S": 16, "Se": 15}}, {"branches": 6, "range_cm-1": [138, 194], "kinetic_energy_percent": {"Cu": 64, "Se": 26}}, {"branches": 2, "range_cm-1": [202, 207], "kinetic_energy_percent": {"S": 34, "V": 31, "Cu": 24, "Se": 11}}, {"branches": 1, "range_cm-1": [268, 272], "kinetic_energy_percent": {"S": 80, "Cu": 20}}, {"branches": 5, "range_cm-1": [284, 307], "kinetic_energy_percent": {"S": 83, "Cu": 12}}, {"branches": 1, "range_cm-1": [337, 342], "kinetic_energy_percent": {"S": 54, "V": 29, "Se": 15}}, {"branches": 1, "range_cm-1": [421, 427], "kinetic_energy_percent": {"S": 57, "V": 39}}, {"branches": 2, "range_cm-1": [446, 457], "kinetic_energy_percent": {"V": 50, "S": 48}}], "zero_point_energy_meV_per_atom": 41.0, "vibrational_free_energy_meV_per_atom": {"50 K": 41, "100 K": 37, "200 K": 22, "298 K": -4, "600 K": -123, "1000 K": -340}, "vibrational_entropy_J_per_K_mol_atoms": {"50 K": 3.1, "100 K": 9.3, "200 K": 20.7, "298 K": 29.1, "600 K": 45.5, "1000 K": 58.0}, "isochoric_heat_capacity_J_per_K_mol_atoms": {"50 K": 5.7, "100 K": 12.7, "200 K": 19.8, "298 K": 22.3, "600 K": 24.2, "1000 K": 24.7}, "isochoric_specific_heat_at_298_K_J_per_g_K": 0.428, "mean_on_site_force_constant_N_per_m": {"Cu": 95, "V": 354, "Se": 154, "S": 172}, "rms_displacement_along_one_axis_at_298_K_Å": {"Cu": 0.112, "V": 0.078, "Se": 0.096, "S": 0.096}, "rms_displacement_along_one_axis_at_0_K_Å": {"Cu": 0.049, "V": 0.039, "Se": 0.042, "S": 0.049}, "rms_displacement_by_axis_at_298_K_Å": {"Cu": {"c": 0.111, "perpendicular to c": 0.113}, "V": {"c": 0.077, "perpendicular to c": 0.079}, "Se": {"c": 0.086, "perpendicular to c": 0.101}, "S": {"c": 0.098, "perpendicular to c": 0.095}}}, "structure": {"cell": {"a": 7.747, "c": 9.223}, "sites": [["Cu", "9b", 0.1639, 0.8361, 0], ["V", "3a", 0, 0, 0.169], ["Se", "3a", 0, 0, 0.4227], ["S", "9b", 0.1788, 0.8212, 0.7544]], "relaxed_in": "r²SCAN", "starting_structure": "a guess, made by putting other elements into another crystal's structure, and relaxing or resizing it with learned potentials"}, "ground_state": {"method": "r²SCAN", "program": "dft", "energy_above_hull_meV_per_atom": 0, "magnetic_order": "none"}, "notes_on_the_results": {"notes": ["The zone's boundary is listed only where a wave doubles the cell. The softest mode there has 65% of its kinetic energy on Cu, 18% on Se and 17% on S. Cu moves furthest."]}, "run_times": {"this_property": ["r²SCAN single point, 13 runs (8 atoms, 128 k-points): 19 to 32 s each on 4 vCPUs (AMD EPYC), summing to 6.0 min.", "r²SCAN single point, 34 runs (16 atoms): from 9 s to 17 s (both of those: 64 k-points) on 16 vCPUs (AMD EPYC), summing to 7.5 min.", "r²SCAN DFPT permittivity and Born charges with their ground state (8 atoms, 128 k-points, further k-points of its own for the field's response): 12 s on 16 vCPUs (AMD EPYC).", "phonopy, phonon spectrum and thermal properties from given force constants (8 atoms): 2 s on 4 vCPUs (AMD EPYC).", "phonopy, phonon density of states from given force constants (8 atoms): 2 s on 4 vCPUs (AMD EPYC).", "phonopy, phonon dispersion from given force constants (8 atoms): 1 s on 4 vCPUs (AMD EPYC).", "Together these used 2.5 vCPU-hours."]}}